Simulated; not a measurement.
{"reaction": "Ir(C2H4)(acac) + CH3OH → IrH(C2H4)(CH3O)(acac)", "what": "Oxidative addition in the gas: the metal inserts into the O–H bond of CH3OH.", "abbreviations": {"acac": "acetylacetonate, C5H7O2"}, "about": "One reaction of two uncharged molecules in the gas. The first is a precursor for atomic layer or chemical vapour deposition, a fragment of one or the product of its earlier exchanges, and the other a co-reactant, etchant, by-product or radical that it may meet. Such reactions run where doses overlap, and are only analogues of those on a surface. The reaction was listed by rule, so the same pair may react faster in another way, and its molecules may never have been made. Each is taken as a monomer, though some, such as BH3 and many of Al's, dimerise. Formulas show which atoms are joined, and no multiple bonds.", "method": {"program": "PySCF 2.15.1, in Gaussian basis sets with density fitting. Elements beyond Kr have scalar-relativistic core potentials, and lighter ones no relativity.", "search": "The learned potential OrbMol-v2 searched each molecule's shapes, conformers and spins. It sought the path from random guesses with the bonds half made, and by drawing the free molecules together, and followed each saddle down on both sides. Isomers of one complex are taken to interconvert freely.", "structures": "The lowest few forms of each molecule and the lowest path's saddles were relaxed in ωB97X-D3(BJ), in def2-TZVP with def2-SVP on C and H. So were that path's intermediates, and the reactants' complex and the deepest one where the potential binds them by over 34 kJ/mol, in one whole spin. That functional also gave the harmonic vibrations (by finite differences), the dipoles, the Mayer bond orders and the Hirshfeld charges, whose free atoms are spherical, spin-restricted Hartree–Fock ones.", "energies": "Single points on those structures in def2-TZVPD, with no counterpoise correction. ωB97M-V is the main method, and each molecule has the spin that is lowest in it. Open shells are unrestricted, and so is a singlet saddle, pair's complex or molecule with a partly filled d shell, where ωB97X-D3(BJ) finds that lower. Those states were tested for stability only in that functional, from which the others start. The d⁰ molecules of Cr, Ru and Os were tested too, unless a doubt says otherwise, but are taken as open shells only where all four functionals prefer that by 8 kJ/mol or more, since exact exchange favours it. Other singlet molecules are restricted and untested. r²SCAN has no exact exchange, and usually puts barriers too low. Spin–orbit coupling is left out, but for the levels of free O, OH and halogen atoms, which are from separate first-order PBE0 runs in our DFT code.", "thermal_terms": "Ideal gases at 1 bar, of rigid rotors with unscaled harmonic vibrations, each in one conformer. The entropy of modes under about 100 cm⁻¹ is damped by Grimme's formula. All the methods share these terms.", "rates": "Transition-state theory from the free reactants over each saddle, with Eckart's tunnelling. That is in series with their meeting, as hard spheres 5 Å across, and with the products' parting, by detailed balance with such a meeting (or for a single product, with its falling apart at kT/h). They're forward rates, in the limit of high pressure, with any complex in a steady state. An error of 10 kJ/mol changes one eightfold at 300 °C. The shared entropies' error can be tenfold too, and isn't in the spread."}, "known_errors": ["Against measurements on small molecules, ωB97M-V missed three of our five marks. Its reaction enthalpies are off by 7 kJ/mol on average (8%) in 27 cases with no transition metal, which passed, and by 20 (24%) in 14 with one, which missed. Its 16 rates of abstraction are off threefold on average, which passed. Its 12 other rates are off twentyfold, and their changes between like cases by 106%, which missed. The worst are its only two of transition metals: Ti(NMe2)4 with NH3 is ten million times too slow, for no known reason, and Fe(CO)4 with H2, which changes spin, 20,000 times too fast. Its 20 activation energies are off by 7 kJ/mol (42%), which missed. In that order CCSD(T), which lacks that Ti case, is off by 6%, 16%, elevenfold, eightfold and 21%. Four more cases have no calculated rate. Nearly all the rates are of silanes and germanes, and none is of Mo, W, Ru, Rh or Ir, nor of an exchange between centres, a silylation, an addition to an oxo or a transfer of O.", "In 47 random cases with a rate, most of them small, a separate search from other random starts gave one over ten times higher in 1 (2%), by 300,000 times, and over ten times lower in 2.", "DFT refines only the potential's lowest saddle for a stage, unless that fails. "], "molecules": {"Ir(C2H4)(acac)": {"spin": "singlet", "charges_e": ["Ir +0.18"], "dipole_D": 2.6, "symmetry_number": 1}, "CH3OH": {"spin": "singlet", "reacting_bonds": ["O–H 0.96 Å, order 0.98"], "charges_e": ["O -0.26"], "dipole_D": 1.78, "symmetry_number": 1}, "IrH(C2H4)(CH3O)(acac)": {"spin": "singlet", "reacting_bonds": ["Ir–O 1.94 Å, order 0.82", "Ir–H 1.53 Å, order 0.96"], "charges_e": ["Ir +0.32"], "dipole_D": 3.76, "symmetry_number": 1}}, "the_parted_bond_in_the_product": "O–H 2.92 Å, order 0.03", "reaction_enthalpy_at_298_K_kJ_mol": {"ωB97M-V": -115.7, "PW6B95-D3(BJ)": -109.5, "PBE0-D3(BJ)": -115.4, "r²SCAN-D4": -139.5, "range": "30.0 kJ/mol, 25% of their mean size", "signs": "agree"}, "of_which_zero_point_kJ_mol": 2.3, "reaction_entropy_at_298_K_J_mol_K": -173.1, "ωB97M-V_reaction_free_energy_at_1_bar_kJ_mol": {"100 °C": -50.8, "200 °C": -33.2, "300 °C": -15.8, "400 °C": 1.4}, "paths": [{"whole_spin": "singlet", "tries": 208, "path": "The lowest found. A lower one may exist.", "stages": [{"saddle_between": "the reactants' complex and the product, by descents on the potential, whose saddle is like this one", "imaginary_mode_cm-1": "1125i", "enthalpy_over_the_free_reactants_at_298_K_kJ_mol": {"ωB97M-V": -48.2, "PW6B95-D3(BJ)": -48.1, "PBE0-D3(BJ)": -55.9, "r²SCAN-D4": -79.7, "range": "31.6 kJ/mol, 55% of their mean size", "signs": "agree"}, "of_which_zero_point_kJ_mol": -3.2, "entropy_at_298_K_J_mol_K": -178.0, "parting": ["O–H 1.40 Å, order 0.30"], "forming": ["Ir–O 2.07 Å, order 0.58", "Ir–H 1.59 Å, order 0.70"], "charge_on_the_first_reactants_atoms_e": 0.09, "structure_Å": "Ir 0.00 0.00 0.00; C 0.14 1.84 -0.99; H -0.69 2.48 -0.68; H 1.14 2.26 -0.86; C -0.07 0.82 -1.95; H -1.07 0.67 -2.37; H 0.76 0.49 -2.58; C -4.25 -0.29 0.56; H -4.51 -0.59 -0.47; H -4.45 0.79 0.65; H -4.89 -0.84 1.27; C -2.78 -0.55 0.79; O -2.01 0.08 -0.01; C -2.38 -1.43 1.81; H -3.17 -1.90 2.39; C -1.06 -1.73 2.16; C -0.79 -2.69 3.29; H -1.71 -3.07 3.75; H -0.20 -3.54 2.91; H -0.18 -2.18 4.06; O 0.00 -1.26 1.61; C 2.75 -0.70 0.93; H 2.53 -0.27 1.92; H 2.49 -1.77 0.97; H 3.83 -0.61 0.73; O 2.07 -0.01 -0.10; H 1.13 -0.83 -0.74"}], "lowest_complexes_found": [{"what": "the reactants' complex", "enthalpy_over_the_free_reactants_at_298_K_kJ_mol": {"ωB97M-V": -124.5, "PW6B95-D3(BJ)": -116.8, "PBE0-D3(BJ)": -118.7, "r²SCAN-D4": -124.7, "range": "7.9 kJ/mol, 7% of their mean size", "signs": "agree"}, "entropy_at_298_K_J_mol_K": -167.5, "parting": ["O–H 0.97 Å, order 0.94"], "forming": ["Ir–O 2.12 Å, order 0.36", "Ir–H 2.54 Å, order 0.00"], "charge_on_the_first_reactants_atoms_e": -0.24}]}], "rates": {"°C": [100, 200, 300, 400], "log10_rate_constant_cm3_per_molecule_and_s": {"ωB97M-V": [-9.5, -10.3, -11.0, -11.5], "PW6B95-D3(BJ)": [-9.5, -10.3, -11.0, -11.5], "PBE0-D3(BJ)": [-9.4, -9.6, -10.3, -10.9], "r²SCAN-D4": [-9.4, -9.3, -9.3, -9.5], "range": [0.1, 1.0, 1.7, 2.0]}, "ωB97M-V_log10_chance_per_collision": [-0.1, -0.9, -1.7, -2.2], "ωB97M-V_limited_at_300_°C_by": "a saddle", "ωB97M-V_tunnelling_factor_at_the_highest_saddle": [1.0, 1.0, 1.0, 1.0]}, "doubts": ["A single product has to lose its energy in collisions, so at a reactor's low pressure the rate can be far lower, or the product may fall apart in another way.", "Some of these results are doubtful; see the notes after them."], "notes_on_the_results": {"doubts": ["Its highest saddle lies below the free reactants in electronic energy, where transition-state theory overstates the rate. No barrier was sought on the way into the complex before it."]}, "run_times": ["search over shapes, conformers and spins, with the learned potential OrbMol-v2, 2 runs (6 to 21 atoms): 12 to 54 s each on 4 vCPUs (AMD EPYC, Intel Xeon).", "ωB97X-D3(BJ) relaxations and vibrations, and single points in four functionals, in PySCF (21 atoms): 8,063 s on 8 vCPUs (AMD EPYC).", "ωB97X-D3(BJ) relaxations and vibrations, and single points in four functionals, in PySCF (6 atoms): 31 s on 4 vCPUs (AMD EPYC).", "search over shapes, conformers and spins, with the learned potential OrbMol-v2 (27 atoms): 120 s on 16 vCPUs (Intel Xeon).", "ωB97X-D3(BJ) relaxations and vibrations, and single points in four functionals, in PySCF (27 atoms): 3,697 s on 16 vCPUs (AMD EPYC).", "search for a reaction's path, with the learned potential OrbMol-v2, 2 runs (27 atoms): 619 to 1,189 s each on 16 vCPUs (AMD EPYC, Intel Xeon).", "ωB97X-D3(BJ) saddle search and vibrations, and single points in four functionals, in PySCF (27 atoms): 2,116 s on 16 vCPUs (AMD EPYC).", "ωB97X-D3(BJ) relaxation of a complex, its vibrations, and single points in four functionals, in PySCF (27 atoms): 2,968 s on 16 vCPUs (AMD EPYC)."]}